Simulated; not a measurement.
{"material": "Pnma Ru₄Si₃(001) on R-3m NaHoS₂(10-14)", "family": "metals on semiconductors and insulators", "design": {"substrate": "NaHoS2", "film": "Ru4Si3", "fit": 1}, "method": "One abrupt interface between two stoichiometric slabs in vacuum, at 0 K, with the film strained to the substrate. Indices are on the axes of each space group's standard setting. Each crystal was relaxed beforehand in r²SCAN+rVV10 in VASP. The learned potential PET-MAD ranked its faces and endings, and with D3 chose the arrangement, and but for magnetic metals and some other magnets set the film's thinning and inner displacements and each slab's far face, which DFT holds as they are. r²SCAN+rVV10 in our DFT code (PAW, 480 eV, dipole correction) relaxed up to 6 Å on each side of the interface, and the same atoms of each slab alone, for up to three pairs of endings. The values are those of the pair with the highest work of separation less the cost of its two cuts, which is the potential's less what the bare slabs gain in DFT. Band edges are those of the unstrained bulk crystals in HSE06, plus any spin–orbit shift from r²SCAN in VASP, lined up by the atoms' potentials in each slab's middle, and followed to the interface along any field there.", "check_against_measurements": {"summary": "The barriers were compared with published measurements on 249 pairs, whatever face was measured and with a pair's two barriers related by its measured gap, and were 0.45 eV off for electrons and 0.53 for holes (root mean square), with the largest misses on wide gaps. Their differences between two substrates under one metal beat predicting none, though for electrons only narrowly without the gaps of over 5 eV, but those between two metals on one substrate didn't: they were 0.44 eV off against 0.38, though 70% of those measured at 0.2 eV or more had the right sign. The works were compared with those of 62 pairs, mostly from liquid drops on ceramics or glass and then raised by 28% (the median by which the solid metals' calculated surface energies exceed their liquids' measured surface tensions), and were 0.76 J/m² too high on average, most of all on nitrides, SiC and diamond, and their differences were worse than predicting none (1.04 against 0.54 J/m²). The dipole is unchecked. Where two metals' barriers were calculated to differ by 0.65 eV or more, the measured difference was typically a third of that, so a ranking of metals is the calculation's, and may not hold in real contacts. The 25 electron barriers that were calculated at 0.6 eV or less, with 1.5 eV or more for holes, were 0.5 eV too low on average. About a fifth of the library was added after this comparison: most of its magnets, ordered alloys and semimetals, every crystal of over 24 atoms, and those with Pr, Nd or a noble gas. Eleven electron barriers with those metals, seven of them Cr's, were then 0.77 eV off, or 0.43 without Cr on BN, which was 2.2 eV too low. Three more were stopped unfinished.", "properties": {"electron barrier": {"bar": "missed, with an error in a change of substrate of 0.63 eV, against a bar of 0.40 and 1.31 for predicting no change", "least_change_taken_as_resolved": "0.65 eV"}, "hole barrier": {"bar": "missed, with an error in a change of substrate of 0.80 eV, against a bar of 0.40 and 1.71 for predicting no change", "least_change_taken_as_resolved": "0.8 eV"}}, "failed": {"a barrier's change between two metals on one substrate": "an error of 0.44 eV, against a bar of 0.40 and 0.38 for predicting no change", "work of separation": "an error in a change of 1.04 J/m², against a bar of 0.45 and 0.54 for predicting no change"}}, "known_limit": "Against measurements of liquid metals on crystals with a gap, this method's works of separation did worse than predicting no change. They are those of ideal, clean faces, and can be many times the measured ones, above all on diamond, SiC and nitrides. Where our DFT code holds a lanthanide's 4f shell in the core, it uses pslibrary's PAW files with an added f projector. That projector was set by agreement with VASP, so a repeat in VASP isn't wholly independent.", "warnings": ["The 4f electrons of Ho are held in the core, as for a trivalent atom, by pslibrary's PAW files with an added f projector that was set by agreement with VASP.", "Only those faces of Ru₄Si₃ that have small cells were tried, so it may have one of lower energy.", "Nothing tests how far the two crystals would react in time, or whether this interface could be grown. Other faces, endings or oxygen contents can give very different values."], "substrate": {"formula": "NaHoS2", "space_group": "R-3m", "lattice_lengths_A": [3.932, 3.932, 19.651], "face": "(10-14)", "cells_in_the_ending": 1, "outer_planes_before_relaxing": "NaHoS₂, NaHoS₂ at 2.9 Å", "on_the_relaxed_bare_face": "each element's outermost atom lies at a depth of 0.0 Å for S, 0.1 Å for Na and 0.3 Å for Ho", "hse06_gap_eV": 3.11, "r2scan_rvv10_gap_without_spin_orbit_coupling_eV": 2.61, "spin_orbit_coupling_included": true, "bare_ionisation_energy_eV": 5.76, "bare_electron_affinity_eV": 2.65}, "film": {"formula": "Ru4Si3", "space_group": "Pnma", "lattice_lengths_A": [5.172, 4.007, 17.111], "face": "(001)", "cells_in_the_ending": 1, "outer_planes_before_relaxing": "RuSi, Ru at 1.0 Å, Si at 1.5 Å, Ru at 2.3 Å", "on_the_relaxed_bare_face": "each element's outermost atom lies at a depth of 0.0 Å for Si and 0.1 Å for Ru", "note": "The lattice lengths are the unstrained crystal's, and the bare levels the strained film's.", "bare_work_function_eV": 4.55}, "fit": "3 cells of Ru₄Si₃(001) on 2 of NaHoS₂(10-14), with [010] along [1-210], in 62.7 Å² and 140 atoms; the film is strained by +2.7% and −1.9% in the plane and −0.1% along its normal", "values": {"electron_barrier_eV": 0.89, "hole_barrier_eV": 2.22, "work_of_separation_J_per_m2": 1.6, "shortest_distance_across_A": 2.23, "interface_dipole_eV": 1.0}, "standard_errors": {"work_of_separation_J_per_m2": 0.01, "electron_barrier_eV": 0.01, "hole_barrier_eV": 0.01, "interface_dipole_eV": 0.05}, "definitions": {"electron_barrier_eV": "The substrate's conduction edge less the Fermi level.", "hole_barrier_eV": "The Fermi level less the substrate's valence edge.", "work_of_separation_J_per_m2": "The energy to part the interface into two relaxed slabs, with the film still strained.", "shortest_distance_across_A": "The shortest distance between an atom of the substrate and one of the film.", "interface_dipole_eV": "How far joining raises the film's levels against the substrate's, from where a common vacuum level puts them.", "standard_errors": "Rough allowances for tied endings, a field in a slab, charge in r²SCAN's bands or a semimetal's gap on the k-mesh. They aren't statistical, and leave out the method's own error."}, "search": ["the learned potential PET-MAD, with D3's dispersion, relaxed 48 placings of 3 pairs of endings, and has a work of separation of 1.81 J/m² for this one", "NaHoS₂ ends, before relaxing and in one cell of its face, in NaHoS₂, NaHoS₂ at 2.9 Å", "Ru₄Si₃ ends, before relaxing and in one cell of its face, in RuSi, Ru at 1.0 Å, Si at 1.5 Å, Ru at 2.3 Å", "the potential has no spin, and was given Y in place of Ho"], "other_endings": ["in the same DFT with Ru₄Si₃ ending in RuSi, RuSi at 1.1 Å, RuSi at 2.4 Å, which ranks 0.01 J/m² behind: electron barrier 0.90 eV, hole barrier 2.21 eV, dipole +1.11 eV and work of separation 1.57 J/m², with a bare work function of 4.67 eV for Ru₄Si₃ and Si–S nearest across (its joined cell's furthest atom, of Si, moved 0.37 Å)", "in the same DFT with Ru₄Si₃ ending in RuSi, RuSi at 1.3 Å, RuSi at 2.4 Å, which ranks 0.10 J/m² behind: electron barrier 0.84 eV, hole barrier 2.27 eV, dipole +1.13 eV and work of separation 1.55 J/m², with a bare work function of 4.63 eV for Ru₄Si₃ and Si–S nearest across (its joined cell's furthest atom, of Si, moved 0.36 Å)", "another pair of endings ties with the first, in this ranking or in the potential's alone, so its values could have come first"], "bonding": "shortest distance across 2.23 Å (Si–S, the film's atom first); contacts within 1.17 times their covalent radii and 0.7 Å of both atoms' shortest: Si–S 3.2 per nm² at 2.23–2.50 Å, Ru–S 6.4 per nm² at 2.41–2.84 Å, Ru–Ho 3.2 per nm² at 3.01–3.51 Å, Si–Ho 4.8 per nm² at 3.04–3.53 Å, Ru–Na 4.8 per nm² at 3.07–3.37 Å, Si–Na 3.2 per nm² at 3.13 Å", "structure": {"cell_A": [[3.932, 0.0, 0.0], [0.0, 15.941, 0.0], [0.0, 0.0, 48.0]], "symbols": "S Na Ho S S Na Ho S S Na Ho S S Na Ho S S Na Ho S S Na Ho S S Na Ho S S Na Ho S S Na Ho S S Na Ho S S Na Ho S S Na Ho S S Na Ho S S Na Ho S Si Ru Ru Si Si Ru Ru Si Ru Ru Si Ru Ru Si Si Ru Ru Si Si Ru Ru Si Ru Ru Si Ru Ru Si Si Ru Ru Si Si Ru Ru Si Ru Ru Si Ru Ru Si Si Ru Ru Si Si Ru Ru Si Ru Ru Si Ru Ru Si Si Ru Ru Si Si Ru Ru Si Ru Ru Si Ru Ru Si Si Ru Ru Si Si Ru Ru Si Ru Ru Si Ru Ru Si", "substrate_atoms": 56, "positions_from_the_learned_potential_A": [[1.97, 6.38, 6.58], [0.0, 4.3, 6.7], [0.0, 0.18, 6.87], [1.97, 2.11, 6.78], [0.0, 0.34, 9.51], [1.96, 6.21, 9.5], [1.97, 2.27, 9.52], [3.93, 4.14, 9.61], [1.97, 2.31, 12.28], [0.0, 0.21, 12.35], [0.0, 4.19, 12.35], [1.97, 6.08, 12.43], [3.93, 4.25, 15.08], [1.97, 2.15, 15.15], [1.97, 6.13, 15.15], [0.0, 0.05, 15.23], [1.97, 6.19, 17.88], [0.0, 4.09, 17.95], [0.0, 0.1, 17.95], [1.97, 1.99, 18.03], [3.93, 0.18, 20.69], [1.97, 6.01, 20.7], [1.96, 2.09, 20.75], [3.93, 4.0, 20.92], [1.97, 2.13, 23.42], [3.93, 15.82, 23.51], [3.93, 3.97, 23.73], [1.97, 6.09, 23.84], [1.97, 14.35, 6.58], [0.0, 12.27, 6.7], [0.0, 8.15, 6.87], [1.97, 10.08, 6.78], [0.0, 8.32, 9.51], [1.96, 14.18, 9.5], [1.97, 10.24, 9.52], [3.93, 12.11, 9.61], [1.97, 10.28, 12.28], [0.0, 8.18, 12.35], [0.0, 12.16, 12.35], [1.97, 14.05, 12.43], [3.93, 12.22, 15.08], [1.97, 10.12, 15.15], [1.97, 14.1, 15.15], [0.0, 8.02, 15.23], [1.97, 14.16, 17.88], [-0.0, 12.06, 17.95], [-0.0, 8.07, 17.95], [1.97, 9.96, 18.03], [3.93, 8.08, 20.68], [1.97, 13.96, 20.74], [1.96, 10.0, 20.76], [3.93, 11.84, 20.94], [1.96, 9.8, 23.56], [3.93, 7.93, 23.37], [3.93, 11.89, 23.77], [1.96, 13.72, 23.51], [3.93, 14.1, 41.42], [3.93, 0.99, 41.38], [1.96, 15.02, 40.36], [1.96, 1.92, 40.44], [3.93, 0.06, 39.19], [3.93, 13.34, 39.06], [1.96, 0.88, 38.15], [1.96, 13.97, 37.76], [3.93, 15.15, 36.93], [3.93, 1.87, 36.47], [1.96, 0.64, 35.7], [1.96, 14.16, 35.22], [3.93, 0.08, 34.27], [3.93, 13.31, 34.2], [1.96, 15.18, 33.01], [1.96, 1.76, 32.93], [3.93, 14.25, 31.93], [3.93, 0.83, 31.85], [1.96, 2.73, 30.69], [1.96, 15.93, 30.65], [3.93, 1.84, 29.68], [3.93, 15.36, 29.21], [1.96, 14.12, 28.47], [1.97, 0.85, 28.08], [0.0, 1.95, 27.17], [3.93, 15.16, 26.78], [1.97, 2.42, 25.78], [1.96, 15.88, 25.9], [3.93, 8.79, 41.42], [3.93, 11.62, 41.38], [1.96, 9.71, 40.36], [1.96, 12.55, 40.44], [3.93, 10.68, 39.19], [3.93, 8.02, 39.06], [1.96, 11.51, 38.15], [1.96, 8.65, 37.76], [3.93, 9.84, 36.93], [3.93, 12.5, 36.47], [1.96, 11.27, 35.7], [1.96, 8.85, 35.22], [3.93, 10.71, 34.27], [3.93, 7.99, 34.2], [1.96, 9.87, 33.01], [1.96, 12.39, 32.93], [3.93, 8.93, 31.93], [3.93, 11.45, 31.85], [1.96, 13.32, 30.71], [1.96, 10.6, 30.62], [3.93, 12.48, 29.67], [0.0, 10.08, 29.14], [1.97, 8.83, 28.39], [1.96, 11.5, 28.04], [0.0, 12.75, 27.16], [3.93, 9.88, 26.73], [1.97, 13.21, 25.86], [1.97, 10.71, 25.82], [3.93, 3.48, 41.42], [3.93, 6.31, 41.38], [1.96, 4.39, 40.36], [1.96, 7.23, 40.44], [3.93, 5.37, 39.19], [3.93, 2.71, 39.06], [1.96, 6.19, 38.15], [1.96, 3.34, 37.76], [3.93, 4.53, 36.93], [3.93, 7.18, 36.47], [1.96, 5.96, 35.7], [1.96, 3.54, 35.22], [3.93, 5.4, 34.27], [3.93, 2.68, 34.2], [1.96, 4.55, 33.01], [1.96, 7.07, 32.93], [3.93, 3.62, 31.93], [3.93, 6.14, 31.85], [1.96, 7.99, 30.66], [1.96, 5.33, 30.6], [3.93, 7.17, 29.59], [3.93, 4.79, 29.11], [1.96, 3.5, 28.45], [1.97, 6.2, 27.8], [0.0, 7.51, 27.05], [3.93, 4.28, 26.74], [1.97, 8.12, 25.67], [1.96, 5.03, 25.81]], "relaxed_positions_A": [[1.97, 6.38, 6.58], [0.0, 4.3, 6.7], [0.0, 0.18, 6.87], [1.97, 2.11, 6.78], [0.0, 0.34, 9.51], [1.96, 6.21, 9.5], [1.97, 2.27, 9.52], [3.93, 4.14, 9.61], [1.97, 2.31, 12.28], [0.0, 0.21, 12.35], [0.0, 4.19, 12.35], [1.97, 6.08, 12.43], [3.93, 4.25, 15.08], [1.97, 2.15, 15.15], [1.97, 6.13, 15.15], [0.0, 0.05, 15.23], [1.97, 6.19, 17.88], [0.0, 4.09, 17.95], [0.0, 0.1, 17.95], [1.97, 1.99, 18.03], [3.93, 0.18, 20.66], [1.97, 5.98, 20.7], [1.97, 2.08, 20.75], [3.93, 3.97, 20.91], [1.97, 2.09, 23.42], [3.93, 15.72, 23.46], [3.93, 3.9, 23.73], [1.97, 6.03, 23.77], [1.97, 14.35, 6.58], [0.0, 12.27, 6.7], [0.0, 8.15, 6.87], [1.97, 10.08, 6.78], [0.0, 8.32, 9.51], [1.96, 14.18, 9.5], [1.97, 10.24, 9.52], [3.93, 12.11, 9.61], [1.97, 10.28, 12.28], [0.0, 8.18, 12.35], [0.0, 12.16, 12.35], [1.97, 14.05, 12.43], [3.93, 12.22, 15.08], [1.97, 10.12, 15.15], [1.97, 14.1, 15.15], [0.0, 8.02, 15.23], [1.97, 14.16, 17.88], [0.0, 12.06, 17.95], [0.0, 8.07, 17.95], [1.97, 9.96, 18.03], [3.93, 8.08, 20.64], [1.97, 13.94, 20.72], [1.97, 9.99, 20.76], [3.93, 11.79, 20.92], [1.97, 9.74, 23.54], [3.93, 7.87, 23.32], [3.93, 11.82, 23.76], [1.97, 13.62, 23.45], [3.93, 14.1, 41.45], [3.93, 0.98, 41.41], [1.96, 15.01, 40.39], [1.96, 1.91, 40.46], [3.93, 0.05, 39.22], [3.93, 13.33, 39.09], [1.96, 0.87, 38.18], [1.96, 13.96, 37.79], [3.93, 15.15, 36.96], [3.93, 1.86, 36.5], [1.96, 0.64, 35.73], [1.96, 14.16, 35.25], [3.93, 0.08, 34.29], [3.93, 13.3, 34.22], [1.96, 15.17, 33.03], [1.96, 1.75, 32.95], [3.93, 14.24, 31.96], [3.93, 0.82, 31.88], [1.96, 2.74, 30.71], [1.97, 15.94, 30.67], [3.93, 1.85, 29.7], [3.93, 15.41, 29.2], [1.97, 14.14, 28.49], [1.97, 0.86, 28.08], [-0.0, 2.02, 27.23], [3.93, 15.19, 26.79], [1.97, 2.44, 25.81], [1.97, 15.89, 25.9], [3.93, 8.78, 41.45], [3.93, 11.61, 41.41], [1.96, 9.7, 40.39], [1.96, 12.54, 40.46], [3.93, 10.68, 39.22], [3.93, 8.02, 39.09], [1.96, 11.5, 38.18], [1.96, 8.65, 37.79], [3.93, 9.83, 36.96], [3.93, 12.49, 36.5], [1.96, 11.26, 35.73], [1.96, 8.84, 35.25], [3.93, 10.71, 34.29], [3.93, 7.99, 34.22], [1.96, 9.86, 33.03], [1.96, 12.38, 32.95], [3.93, 8.93, 31.96], [3.93, 11.45, 31.88], [1.96, 13.33, 30.74], [1.97, 10.61, 30.63], [3.93, 12.49, 29.67], [-0.0, 10.13, 29.13], [1.97, 8.85, 28.41], [1.96, 11.54, 28.03], [-0.0, 12.8, 27.15], [3.93, 9.94, 26.72], [1.97, 13.28, 25.84], [1.97, 10.75, 25.82], [3.93, 3.47, 41.45], [3.93, 6.3, 41.41], [1.96, 4.39, 40.39], [1.96, 7.23, 40.46], [3.93, 5.36, 39.22], [3.93, 2.7, 39.09], [1.96, 6.19, 38.18], [1.96, 3.33, 37.79], [3.93, 4.52, 36.96], [3.93, 7.18, 36.5], [1.96, 5.95, 35.73], [1.96, 3.53, 35.25], [3.93, 5.39, 34.29], [3.93, 2.67, 34.22], [1.96, 4.55, 33.03], [1.96, 7.07, 32.95], [3.93, 3.61, 31.96], [3.93, 6.13, 31.88], [1.96, 7.99, 30.68], [1.96, 5.34, 30.6], [3.93, 7.18, 29.59], [3.93, 4.83, 29.09], [1.97, 3.53, 28.44], [1.97, 6.23, 27.8], [-0.0, 7.59, 27.11], [3.93, 4.31, 26.71], [1.97, 8.15, 25.66], [1.97, 5.05, 25.77]], "largest_force_eV_per_A": 0.057}, "run_times": ["structure search with the learned potential PET-MAD and D3 (140 atoms): 185 s on 16 vCPUs (AMD EPYC).", "r²SCAN+rVV10 potentials and edges of a bulk crystal in our DFT code (4 atoms): 4 s on 16 vCPUs (AMD EPYC).", "HSE06 band edges of a bulk crystal in our DFT code (4 atoms): 23 s on 16 vCPUs (Intel Xeon).", "r²SCAN+rVV10 relaxation of a slab in our DFT code, 7 runs (56 to 140 atoms): 92 to 756 s each on 16 vCPUs (Intel Xeon).", "r²SCAN+rVV10 single point of a slab in our DFT code, 7 runs (56 to 140 atoms): 62 to 832 s each on 16 vCPUs (AMD EPYC, Intel Xeon)."]}